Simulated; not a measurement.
{"formula": "(H3O)SO3Cl", "space_group": "Pnma", "property": "orbital make-up of the electronic states", "method": {"name": "r²SCAN+rVV10, with Löwdin's projections of the states", "program": "our DFT code", "known_error": "In our tests on 61 crystals, our DFT code and VASP agreed within 0.05 eV on a centre and 1 point on a share nine times in ten, but another choice of orbitals often changes a share by 10 to 60% of itself, and typically moves a centre by 0.1 eV, or by 0.3 for an early metal's d and 0.7 for a metal's p."}, "notes": ["Our DFT code projects the states on free atoms' orbitals, made orthogonal by Löwdin's method, and our own script averages over energy, so counts and shares are approximate.", "A shell's centre is the mean energy of the middle 80% of its filled states, over all its element's atoms, and its marks are the means around their 10% and 90% points. Its count includes its share of the bonds, so a formally empty shell has one too.", "What a shell has below the lowest energy that is counted, as in the 2s bands of N, O and F, is left out, so its count can be short.", "Energies are from the valence-band top, and states are counted down to −12 eV. A shell may have gaps between its marks, so its centre is a mean and needn't be a level. Weight in a distant band can pull a mark far out, and the centre too.", "The shares of the highest filled and the lowest empty state are means over any states that are degenerate with them. Those within 0.3 eV can differ, since a flatter band nearby can outweigh that state.", "The rest of the states lies in shells that aren't named, such as most elements' outer s, or in no orbital, as between the atoms.", "The remaining notes are on the crystal's structure and ground state.", "In a crystal of molecules, the gap in r²SCAN+rVV10 was typically 35 to 45% narrower than by G₀W₀ in our tests."], "structure": {"cell": {"a": 8.559, "b": 6.277, "c": 8.076}, "sites": [["H", "4c", 0.2368, 0.25, 0.0332], ["H", "8d", 0.1118, 0.12, 0.1545], ["S", "4c", 0.4777, 0.25, 0.78], ["Cl", "4c", 0.1382, 0.25, 0.5287], ["O", "4c", 0.1808, 0.25, 0.142], ["O", "4c", 0.3283, 0.25, 0.8628], ["O", "8d", -0.0119, 0.5571, 0.1873]], "relaxed_in": "r²SCAN+rVV10", "starting_structure": "a guess, made by putting other elements into another crystal's structure, and relaxing or resizing it with learned potentials"}, "values": {"filled_shells": {"H 1s": {"electrons_per_atom": 0.4, "centre_eV": -8.27, "lower_mark_eV": -9.4, "upper_mark_eV": -6.1}, "S 3p": {"electrons_per_atom": 1.4, "centre_eV": -5.87, "lower_mark_eV": -7.4, "upper_mark_eV": -4.1}, "Cl 3p": {"electrons_per_atom": 5.2, "centre_eV": -1.35, "lower_mark_eV": -4.7, "upper_mark_eV": -0.3}, "O 2p": {"electrons_per_atom": 4.8, "centre_eV": -3.36, "lower_mark_eV": -8.1, "upper_mark_eV": -0.4}}, "shares_within_0.3_eV_of_the_valence_band_top_percent": {"O 2p": 76, "Cl 3p": 23, "the rest": 1}, "shares_within_0.3_eV_of_the_conduction_band_bottom_percent": {"Cl 3p": 28, "O 2p": 19, "S 3p": 17, "H 1s": 5, "the rest": 32}, "shares_of_the_highest_filled_state_percent": {"O 2p": 84, "Cl 3p": 15, "the rest": 1}, "shares_of_the_lowest_empty_state_percent": {"Cl 3p": 25, "O 2p": 16, "S 3p": 12, "H 1s": 10, "the rest": 37}}, "ground_state": {"method": "r²SCAN+rVV10", "program": "our DFT code", "energy_above_hull_meV_per_atom": 0, "magnetic_order": "none"}, "run_times": {"this_property": ["Our DFT code, r²SCAN+rVV10 single point with density of states (36 atoms, 36 k-points, 441-point k-mesh for the density of states): 39 s on 16 vCPUs (Intel Xeon)."]}}